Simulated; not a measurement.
{"property": "segregation of a dopant, solute or vacancy to a planar fault", "host": "Ge", "host_structure": "diamond-cubic", "fault": "coherent twin boundary on (1 1 1)", "guest": "Sb on a site of Ge, neutral, with its carrier, as in a heavily doped crystal", "series": ["Guests on sites of Ge at the coherent twin boundary on (1 1 1) in diamond-cubic Ge"], "definition": "A segregation energy is that of the cell with the guest at a site, less that with it at the reference, 7.8 Å from the fault's middle. A negative one means that the fault binds the guest. The record is for this charge alone, which needn't be the stable one. The dopant's carrier stays in the cell, at 1.8×10²⁰ per cm³, so a shallow one stands for a heavily doped crystal, and not for a lone neutral dopant.", "method": "r²SCAN in VASP 6.6.1, with plane waves and PAW, in a fixed periodic cell of 240 sites, in which the faults lie 16 Å apart and the guest 13.9 Å from its images. The learned potential PET-MAD, which knows no charge, relaxed 20 starts, with the guest or its neighbours pushed off each site. r²SCAN relaxed every atom, from each ideal site, shaken and without symmetry. It took the PAW files Ge and Sb_GW, and our own optimiser moved the atoms. Any Bader charges are critic2's, on VASP's grid, and any moments are within the PAW spheres. The plane waves had a cutoff of 350 eV, with Gaussian smearing of 0.05 eV, and energies are taken to zero width. It was relaxed on 3×3×1 k-points, and its energy is on 5×5×2. Each final structure was run with and without spin, on the coarser mesh, unless it had closed shells and a gap of over 0.4 eV, and the lower state kept. HSE06 and PBEsol repeated the main sites as single points on r²SCAN's structures, at 350 and 350 eV. The structures were scaled by 1.004 for PBEsol, which brings the pure host to that functional's own volume. HSE06 began from r²SCAN's spin, at the one k-point (¼, ¼, ¼) and with a coarser grid for the orbitals, and its energies add r²SCAN's change from those to its own mesh and grid. There is no spin–orbit coupling, and no vibration or temperature. Neighbours are listed out to 3.00 Å, or to 1.22 times the nearest one's distance if that is more. The clean fault's and the perfect crystal's values are from smaller cells, with their own meshes and cutoffs.", "known_errors": "No segregation energy has been checked against a measurement. Wider or longer cells moved ten guests' energies by 0.003 eV (3%) on average, and at most by 0.019. A search with about three times the starts, and harder shakes, changed one of 32 cases drawn at random by over 0.01 eV: an interstitial H, by 0.08. None of those guests had a lone pair. Any checks and tests that are quoted were made in another program, our DFT code, on like cells. On 33 cases in semiconductors, the two programs' segregation energies differed on average by 0.005 eV (2%) in r²SCAN and 0.004 (2%) in HSE06, and at most by 0.04 of 1.5 eV.", "doubts": ["Some of these results are doubtful; see the notes after them."], "segregation_energy_on_the_site_nearest_the_fault's_middle_eV": {"r2SCAN": -0.057, "HSE06": -0.053, "PBEsol": -0.052}, "agreement": "The methods agree on the sign. They span 0.005, or 9% of their mean size.", "sites": [{"height_ang": -1.24, "segregation_energy_eV": {"r2SCAN": -0.057, "HSE06": -0.053, "PBEsol": -0.052}, "r2SCAN": {"without_the_guest": {"stacking": "hexagonal", "neighbours_ang": "3 Ge at 2.460, 1 Ge at 2.479"}, "neighbours_ang": "3 Ge at 2.637, 1 Ge at 2.656", "move_off_the_site_ang": 0.0, "bader_charge_e": 0.0, "segregation_on_the_coarser_mesh_eV": -0.051}}, {"height_ang": -2.06, "segregation_energy_eV": {"r2SCAN": -0.034, "HSE06": -0.035, "PBEsol": -0.029}, "r2SCAN": {"without_the_guest": {"stacking": "cubic", "neighbours_ang": "4 Ge at 2.459"}, "neighbours_ang": "4 Ge at 2.638", "move_off_the_site_ang": 0.0, "bader_charge_e": 0.0, "segregation_on_the_coarser_mesh_eV": -0.032}}, {"height_ang": -4.52, "segregation_energy_eV": {"r2SCAN": 0.002}, "r2SCAN": {"without_the_guest": {"stacking": "cubic", "neighbours_ang": "4 Ge at 2.458"}, "neighbours_ang": "4 Ge at 2.634", "move_off_the_site_ang": 0.0, "bader_charge_e": 0.0, "segregation_on_the_coarser_mesh_eV": 0.002}}, {"height_ang": -5.33, "segregation_energy_eV": {"r2SCAN": 0.0}, "r2SCAN": {"without_the_guest": {"stacking": "cubic", "neighbours_ang": "4 Ge at 2.459"}, "neighbours_ang": "4 Ge at 2.635", "move_off_the_site_ang": 0.0, "bader_charge_e": 0.0, "segregation_on_the_coarser_mesh_eV": 0.0}}, {"height_ang": -7.79, "role": "the reference", "stands_at_eV": 0.0, "r2SCAN": {"without_the_guest": {"stacking": "cubic", "neighbours_ang": "4 Ge at 2.459"}, "neighbours_ang": "4 Ge at 2.636", "move_off_the_site_ang": 0.0, "bader_charge_e": 0.0}}], "relaxation_volume_at_the_reference_from_the_cell's_pressure_r2SCAN_ang3": 18.3, "clean_fault_r2SCAN": {"energy_mJ_per_m2": 33.8, "expansion_along_the_normal_ang": 0.009, "volume_for_each_site_ang3": 22.92}, "perfect_crystal_r2SCAN": {"space_group": "Fd-3m (227)", "unstrained_cell_to_which_the_indices_refer": {"a_ang": 5.68, "b_ang": 5.68, "c_ang": 5.68, "alpha": 90.0, "beta": 90.0, "gamma": 90.0}, "bulk_modulus_at_fixed_shape_and_sites_GPa": 73, "unstrained_gap_on_its_own_denser_mesh_eV": 0.37}, "structures_r2SCAN": {"about": "The atoms are those nearest the guest, in Å from it, with z along the fault's normal.", "cell_ang": [[12.049, -6.957, 0.0], [0.0, 13.913, 0.0], [0.0, 0.0, 32.812]], "at_a_height_of_-1.24_ang": ["Sb 0.000 0.000 0.000", "Ge 2.152 1.243 -0.882", "Ge 0.001 -2.485 -0.882", "Ge -2.152 1.242 -0.883", "Ge 0.000 0.000 2.656", "Ge -2.019 3.523 0.008", "Ge 2.020 3.523 0.008", "Ge 4.061 -0.012 0.008", "Ge -2.041 -3.511 0.008", "Ge 2.041 -3.510 0.008", "Ge -4.061 -0.012 0.008", "Ge 2.020 1.166 -3.331", "Ge 0.001 -2.331 -3.331", "Ge -2.019 1.165 -3.331", "Ge 2.043 1.180 3.326", "Ge 0.000 -2.359 3.326", "Ge -2.043 1.180 3.327"], "at_the_reference": ["Sb 0.000 0.000 0.000", "Ge 2.152 1.242 -0.880", "Ge 0.001 -2.484 -0.879", "Ge -2.151 1.241 -0.881", "Ge 0.000 0.000 2.638", "Ge 2.019 3.523 0.011", "Ge 4.060 -0.013 0.011", "Ge -2.041 -3.510 0.011", "Ge -4.060 -0.013 0.010", "Ge -2.019 3.522 0.010", "Ge 2.041 -3.510 0.011", "Ge 2.043 -1.180 3.309", "Ge -2.043 -1.180 3.310", "Ge 0.001 -2.332 -3.330", "Ge 0.000 2.359 3.310", "Ge -2.019 1.166 -3.330", "Ge 2.020 1.166 -3.330"]}, "notes_on_the_results": {"doubts": ["In HSE06 a structure had a closed gap at its one k-point."]}, "run_times": ["r²SCAN relaxation of the perfect crystal, in VASP (2 atoms): 169 s on 16 vCPUs (AMD EPYC).", "r²SCAN relaxation of a fault, with single points of it and of the perfect crystal, in VASP (20 atoms): 282 s on 32 vCPUs (AMD EPYC).", "a search of a guest's sites and forms on the learned potential PET-MAD (240 atoms): 89 s on 16 vCPUs (AMD EPYC).", "r²SCAN runs of the wide cell without a guest, in VASP, 2 runs (240 atoms): 2,041 to 7,865 s each on 32 vCPUs (AMD EPYC, Intel Xeon).", "r²SCAN relaxation and single point of a guest at one site, in VASP, 5 runs (240 atoms): 12,020 to 16,850 s each on 32 vCPUs (AMD EPYC).", "HSE06 single points on r²SCAN's structures, in VASP, 3 runs (240 atoms): 6,226 to 6,822 s each on 32 vCPUs (AMD EPYC).", "PBEsol search for the perfect crystal's volume, in VASP (2 atoms): 15 s on 16 vCPUs (AMD EPYC).", "PBEsol single points on r²SCAN's structures, in VASP, 3 runs (240 atoms): 8,020 to 10,053 s each on 32 vCPUs (AMD EPYC)."]}